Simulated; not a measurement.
{"series": "Ordered monolayers: R = butyl; bare MgO(100); 3.79 molecules per nm²", "what_changes": "the head", "about": "These values are gathered from the members' own records, and the series may have further members that aren't given here. A pair of members is compared in the methods that have both. The methods disagree on it if two put it in opposite orders, each by more than any stated margin, and it's otherwise too close to tell if one is within that margin. Signs are counted likewise. A percentage is null where the mean size is within the margin. Agreement between methods doesn't show that they're right.", "quantities": [{"quantity": "the energy of the equation, per molecule, in eV", "methods_and_checks": ["Plane-wave PAW DFT in VASP 6.6.1, at 0 K with no vibrations. rev-vdW-DF2 relaxed the structures, and r²SCAN+rVV10, optB88-vdW and BEEF-vdW are single points on those. These calculations missed our marks against measured monolayers, as their changes of work function are off by 69 to 87%, mostly too negative, and their energies are unchecked. A second, harder search of 55 random layers found a packing over 0.1 eV lower for 3 of them, by up to 0.3 eV (16%). It moved their changes of work function, which depend strongly on the packing, by about 0.14 eV (12%) on average, and by up to 1.6 eV."], "members": [{"member": "R–COOH → RCOO* + H*", "rev-vdW-DF2": -1.63, "r²SCAN+rVV10": -1.85, "optB88-vdW": -1.89, "BEEF-vdW": -1.38}, {"member": "R–NH₂ → RNH₂*", "rev-vdW-DF2": -0.9, "r²SCAN+rVV10": -1.0, "optB88-vdW": -1.09, "BEEF-vdW": -0.66}, {"member": "R–OH → RO* + H*", "note": "Protons moved as it relaxed. In each cell the molecules have given none to the face, where by the equation they give 1. The values are of the relaxed structure.", "rev-vdW-DF2": -0.98, "r²SCAN+rVV10": -1.06, "optB88-vdW": -1.17, "BEEF-vdW": -0.73}, {"member": "R–PO(OH)₂ → RPO₃H* + H*", "rev-vdW-DF2": -2.43, "r²SCAN+rVV10": -2.73, "optB88-vdW": -2.71, "BEEF-vdW": -1.94}, {"member": "R–SH → RS* + H*", "note": "Protons moved as it relaxed. In each cell the molecules have given none to the face, where by the equation they give 1. The values are of the relaxed structure.", "rev-vdW-DF2": -0.73, "r²SCAN+rVV10": -0.77, "optB88-vdW": -0.92, "BEEF-vdW": -0.56}, {"member": "R–SO₃H → RSO₃* + H*", "note": "This layer is overcrowded: in rev-vdW-DF2 that of 3.25 per nm², at -2.30 eV a molecule, is lower even per area.", "rev-vdW-DF2": -1.93, "r²SCAN+rVV10": -2.22, "optB88-vdW": -2.22, "BEEF-vdW": -1.59}], "agreement": {"margin": 0.1, "all methods": {"on_each_member's_sign": {"agree": 6, "disagree": 0}, "on_each_pair's_order": {"agree": 13, "disagree": 0, "too_close_to_tell": 2}}, "r²SCAN+rVV10 against rev-vdW-DF2": {"on_each_member's_sign": {"agree": 6, "disagree": 0}, "on_each_pair's_order": {"agree": 14, "disagree": 0, "too_close_to_tell": 1}, "mean_difference": -0.172, "mean_absolute_difference_as_percent_of_the_mean_size": 12.0, "mean_absolute_difference_in_changes_between_members_as_percent_of_their_mean_size": 16.7}, "optB88-vdW against rev-vdW-DF2": {"on_each_member's_sign": {"agree": 6, "disagree": 0}, "on_each_pair's_order": {"agree": 14, "disagree": 0, "too_close_to_tell": 1}, "mean_difference": -0.233, "mean_absolute_difference_as_percent_of_the_mean_size": 16.3, "mean_absolute_difference_in_changes_between_members_as_percent_of_their_mean_size": 6.9}, "BEEF-vdW against rev-vdW-DF2": {"on_each_member's_sign": {"agree": 6, "disagree": 0}, "on_each_pair's_order": {"agree": 13, "disagree": 0, "too_close_to_tell": 2}, "mean_difference": 0.29, "mean_absolute_difference_as_percent_of_the_mean_size": 20.2, "mean_absolute_difference_in_changes_between_members_as_percent_of_their_mean_size": 15.5}}}, {"quantity": "the change of work function, in eV", "methods_and_checks": ["Plane-wave PAW DFT in VASP 6.6.1, at 0 K with no vibrations. rev-vdW-DF2 relaxed the structures, and r²SCAN+rVV10, optB88-vdW and BEEF-vdW are single points on those. These calculations missed our marks against measured monolayers, as their changes of work function are off by 69 to 87%, mostly too negative, and their energies are unchecked. A second, harder search of 55 random layers found a packing over 0.1 eV lower for 3 of them, by up to 0.3 eV (16%). It moved their changes of work function, which depend strongly on the packing, by about 0.14 eV (12%) on average, and by up to 1.6 eV."], "members": [{"member": "R–COOH → RCOO* + H*", "rev-vdW-DF2": 0.88, "r²SCAN+rVV10": 0.98, "optB88-vdW": 0.9, "BEEF-vdW": 1.0}, {"member": "R–NH₂ → RNH₂*", "rev-vdW-DF2": -1.29, "r²SCAN+rVV10": -1.3, "optB88-vdW": -1.3, "BEEF-vdW": -1.28}, {"member": "R–OH → RO* + H*", "note": "Protons moved as it relaxed. In each cell the molecules have given none to the face, where by the equation they give 1. The values are of the relaxed structure.", "rev-vdW-DF2": -0.37, "r²SCAN+rVV10": -0.35, "optB88-vdW": -0.38, "BEEF-vdW": -0.36}, {"member": "R–PO(OH)₂ → RPO₃H* + H*", "rev-vdW-DF2": 1.0, "r²SCAN+rVV10": 1.12, "optB88-vdW": 1.01, "BEEF-vdW": 1.11}, {"member": "R–SH → RS* + H*", "note": "Protons moved as it relaxed. In each cell the molecules have given none to the face, where by the equation they give 1. The values are of the relaxed structure.", "rev-vdW-DF2": -1.03, "r²SCAN+rVV10": -1.09, "optB88-vdW": -1.03, "BEEF-vdW": -1.02}, {"member": "R–SO₃H → RSO₃* + H*", "note": "This layer is overcrowded: in rev-vdW-DF2 that of 3.25 per nm², at -2.30 eV a molecule, is lower even per area.", "rev-vdW-DF2": 1.87, "r²SCAN+rVV10": 2.01, "optB88-vdW": 1.89, "BEEF-vdW": 1.99}], "agreement": {"margin": 0.3, "all methods": {"on_each_member's_sign": {"agree": 6, "disagree": 0}, "on_each_pair's_order": {"agree": 13, "disagree": 0, "too_close_to_tell": 2}}, "r²SCAN+rVV10 against rev-vdW-DF2": {"on_each_member's_sign": {"agree": 6, "disagree": 0}, "on_each_pair's_order": {"agree": 13, "disagree": 0, "too_close_to_tell": 2}, "mean_difference": 0.0517, "mean_absolute_difference_as_percent_of_the_mean_size": 7.0, "mean_absolute_difference_in_changes_between_members_as_percent_of_their_mean_size": 6.4}, "optB88-vdW against rev-vdW-DF2": {"on_each_member's_sign": {"agree": 6, "disagree": 0}, "on_each_pair's_order": {"agree": 13, "disagree": 0, "too_close_to_tell": 2}, "mean_difference": 0.005, "mean_absolute_difference_as_percent_of_the_mean_size": 1.1, "mean_absolute_difference_in_changes_between_members_as_percent_of_their_mean_size": 1.1}, "BEEF-vdW against rev-vdW-DF2": {"on_each_member's_sign": {"agree": 6, "disagree": 0}, "on_each_pair's_order": {"agree": 13, "disagree": 0, "too_close_to_tell": 2}, "mean_difference": 0.0633, "mean_absolute_difference_as_percent_of_the_mean_size": 5.9, "mean_absolute_difference_in_changes_between_members_as_percent_of_their_mean_size": 4.2}}}]}